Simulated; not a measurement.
{"formula": "Ca2Al2Se5", "space_group": "P-3m1", "property": "phonon spectrum", "method": {"name": "harmonic phonons by finite displacements in r²SCAN+rVV10", "program": "The DFT code for the forces and phonopy 4.13 for the interpolation, with our own scripts for the force constants and sums", "known_error": "In our tests of r²SCAN on insulators without moments, the highest optical frequency at Γ, without any longitudinal shift, was typically 1.3% from the measured one (91 crystals) and the entropy at 298 K 1.2% (62), with nine in ten within about 6 and 4%, but one soft polar mode was 30% too low."}, "notes": ["The force constants are from frozen waves at 4 distinct wavevectors, on a superlattice that is at least 8 Å across.", "The LO–TO splitting is from Born charges and ε∞ found by perturbation theory with r²SCAN.", "The optical frequencies at Γ are without the shift of the longitudinal modes.", "The sums over the modes are given whether or not the crystal survives to each temperature, and leave out anharmonicity and thermal expansion.", "An instability between the calculated wavevectors could be missed, as could a weak one to a uniform strain.", "The Debye temperature is that of a Debye spectrum with the same mean frequency, and can lie far from the usual one, which rests on the sound waves.", "The dispersion's lines are in the reciprocal axes of the conventional cell, and run from Γ up to the wave that doubles the primitive cell. A point with * is interpolated, which is least sure for the lowest branches, and can make a real mode imaginary. At ζ = 0 the longitudinal modes have their shift for that direction. On a superlattice under 10 Å across, a low mode with * can be off by half or more, as one was in our test of HfVGe.", "The remaining notes are on the crystal's structure and ground state.", "The gap in r²SCAN+rVV10 is typically 20 to 30% too narrow, by our tests."], "caution": "Some of these results are doubtful; see the notes after them.", "structure": {"cell": {"a": 4.006, "c": 16.669}, "sites": [["Ca", "2d", "1/3", "2/3", 0.1056], ["Al", "2d", "1/3", "2/3", 0.6582], ["Se", "1a", 0, 0, 0], ["Se", "2d", "1/3", "2/3", 0.4013], ["Se", "2d", "1/3", "2/3", 0.7949]], "relaxed_in": "r²SCAN+rVV10", "starting_structure": "a guess, made by putting other elements into another crystal's structure, and relaxing or resizing it with learned potentials"}, "values": {"has_imaginary_modes": false, "highest_frequency_cm-1": 474, "optical_frequencies_at_gamma_cm-1": [38, 38, 43, 43, 69, 70, 70, 116, 116, 119, 176, 187, 192, 192, 205, 205, 260, 260, 260, 260, 267, 285, 449, 473], "highest_longitudinal_frequency_at_gamma_cm-1": 474, "frequencies_at_zone_boundary_cm-1": {"A": [14, 14, 27, 30, 30, 47, 47, 59, 70, 70, 116, 116, 123, 174, 190, 192, 192, 205, 205, 260, 260, 260, 260, 285, 292, 473, 474], "L": [64, 80, 83, 94, 95, 102, 102, 106, 124, 128, 132, 139, 158, 186, 186, 202, 203, 214, 218, 233, 234, 249, 269, 317, 326, 409, 413], "M": [64, 79, 82, 92, 96, 104, 104, 104, 126, 128, 131, 139, 158, 186, 187, 202, 203, 214, 218, 233, 234, 249, 269, 318, 325, 410, 413]}, "dispersion_cm-1": {"(ζ, 0, 0)": {"ζ = 0": [0, 0, 0, 38, 38, 43, 44, 69, 70, 70, 116, 116, 119, 176, 187, 192, 192, 205, 220, 260, 260, 260, 267, 285, 321, 449, 473], "ζ = 1/4*": [52, 56, 67, 67, 74, 77, 83, 97, 114, 121, 121, 128, 143, 169, 179, 194, 212, 220, 231, 243, 246, 249, 259, 310, 324, 426, 434], "ζ = 1/2": [64, 79, 82, 92, 96, 104, 104, 104, 126, 128, 131, 139, 158, 186, 187, 202, 203, 214, 218, 233, 234, 249, 269, 318, 325, 410, 413]}, "(ζ, ζ, 0)": {"ζ = 0": [0, 0, 0, 38, 38, 43, 44, 69, 70, 70, 116, 116, 119, 176, 187, 192, 192, 205, 220, 260, 260, 260, 267, 285, 321, 449, 473], "ζ = 1/3*": [77, 77, 94, 94, 94, 109, 112, 112, 133, 143, 143, 154, 157, 176, 176, 205, 205, 229, 240, 242, 242, 276, 283, 284, 284, 402, 402], "ζ = 1/2": [64, 79, 82, 92, 96, 104, 104, 104, 126, 128, 131, 139, 158, 186, 187, 202, 203, 214, 218, 233, 234, 249, 269, 318, 325, 410, 413]}, "(0, 0, ζ)": {"ζ = 0": [0, 0, 0, 38, 38, 43, 43, 69, 70, 70, 116, 116, 119, 176, 189, 192, 192, 205, 205, 260, 260, 260, 260, 285, 292, 473, 474], "ζ = 1/4*": [9, 9, 17, 34, 34, 46, 46, 64, 70, 70, 116, 116, 121, 175, 190, 192, 192, 205, 205, 260, 260, 260, 260, 285, 292, 473, 474], "ζ = 1/2": [14, 14, 27, 30, 30, 47, 47, 59, 70, 70, 116, 116, 123, 174, 190, 192, 192, 205, 205, 260, 260, 260, 260, 285, 292, 473, 474]}}, "density_of_states": {"bin_width_cm-1": 25, "percent_of_modes": [0, 2, 9, 15, 9, 11, 4, 7, 11, 11, 6, 1, 6, 0, 0, 0, 5, 2, 0]}, "mean_frequency_cm-1": 185, "mean_frequency_by_element_cm-1": {"Ca": 199, "Al": 289, "Se": 137}, "debye_temperature_of_the_mean_frequency_K": 354, "widest_gap_cm-1": 76, "branch_groups": [{"branches": 13, "range_cm-1": [0, 158], "kinetic_energy_percent": {"Se": 84}}, {"branches": 12, "range_cm-1": [169, 326], "kinetic_energy_percent": {"Ca": 40, "Se": 31, "Al": 29}}, {"branches": 2, "range_cm-1": [402, 474], "kinetic_energy_percent": {"Al": 81, "Se": 18}}], "zero_point_energy_meV_per_atom": 34.3, "vibrational_free_energy_meV_per_atom": {"50 K": 34, "100 K": 30, "200 K": 11, "298 K": -18, "600 K": -149, "1000 K": -382}, "vibrational_entropy_J_per_K_mol_atoms": {"50 K": 3.6, "100 K": 11.2, "200 K": 23.9, "298 K": 32.7, "600 K": 49.4, "1000 K": 62.0}, "isochoric_heat_capacity_J_per_K_mol_atoms": {"50 K": 7.1, "100 K": 14.9, "200 K": 21.1, "298 K": 23.0, "600 K": 24.4, "1000 K": 24.8}, "isochoric_specific_heat_at_298_K_J_per_g_K": 0.392, "mean_on_site_force_constant_N_per_m": {"Ca": 102, "Al": 151, "Se": 112}, "rms_displacement_along_one_axis_at_298_K_Å": {"Ca": 0.104, "Al": 0.104, "Se": 0.104}, "rms_displacement_along_one_axis_at_0_K_Å": {"Ca": 0.051, "Al": 0.054, "Se": 0.045}, "rms_displacement_by_axis_at_298_K_Å": {"Ca": {"c": 0.11, "perpendicular to c": 0.101}, "Al": {"c": 0.105, "perpendicular to c": 0.103}, "Se": {"c": 0.103, "perpendicular to c": 0.105}}}, "ground_state": {"method": "r²SCAN+rVV10", "program": "dft", "energy_above_hull_meV_per_atom": 85, "magnetic_order": "none"}, "notes_on_the_results": {"notes": ["The zone's boundary is listed only where a wave doubles the cell. The softest mode there has 74% of its kinetic energy on Se and 19% on Ca, and moves the atoms mostly perpendicular to c.", "The displacements are rough, since they rest on long waves that slide layers, chains or molecules past one another."]}, "run_times": {"this_property": ["r²SCAN+rVV10 single point (9 atoms, 128 k-points): 9 s on 4 vCPUs (AMD EPYC).", "r²SCAN+rVV10 single point, 36 runs: from 8 s (9 atoms, 128 k-points) to 24 s (18 atoms, 64 k-points) on 16 vCPUs, summing to 8.3 min.", "r²SCAN DFPT permittivity and Born charges with their ground state (9 atoms, 144 k-points, further k-points of its own for the field's response): 24 s on 16 vCPUs (AMD EPYC).", "phonopy, phonon spectrum and thermal properties from given force constants (9 atoms): 2 s on 4 vCPUs (AMD EPYC).", "phonopy, phonon density of states from given force constants (9 atoms): 1 s on 4 vCPUs (AMD EPYC).", "phonopy, phonon dispersion from given force constants (9 atoms): 1 s on 4 vCPUs (AMD EPYC).", "Together these used 2.3 vCPU-hours."]}}